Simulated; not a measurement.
{"property": "segregation of a dopant, solute or vacancy to a planar fault", "host": "Ge", "host_structure": "hexagonal-diamond", "fault": "I3 (T2) stacking fault on (0 0 0 1)", "guest": "interstitial Cu, at a charge of +1", "series": ["Interstitials at the I3 (T2) stacking fault on (0 0 0 1) in hexagonal-diamond Ge"], "definition": "A segregation energy is that of the cell with the guest at a site, less that with it at the reference, 11.6 Å from the fault's middle. A negative one means that the fault binds the guest. The cell has a uniform background of opposite charge, and no free carriers. The record is for this charge alone, which needn't be the stable one.", "method": "r²SCAN in VASP 6.6.1, with plane waves and PAW, in a fixed periodic cell of 192 sites, in which the faults lie 26 Å apart and the guest 13.9 Å from its images. The learned potential PET-MAD, which knows no charge, relaxed 16 starts, in the empty spheres and bonds near the fault and far from it. r²SCAN relaxed every atom from 16 starts, among them the potential's lowest forms, shaken and without symmetry. It took the PAW files Ge and Cu, and our own optimiser moved the atoms. Any Bader charges are critic2's, on VASP's grid, and any moments are within the PAW spheres. The plane waves had a cutoff of 370 eV, with Gaussian smearing of 0.01 eV, and energies are taken to zero width. The k-mesh was 2×2×1, shifted off Γ. Each final structure was run with and without spin, unless it had closed shells and a gap of over 0.4 eV, and the lower state kept. HSE06 and PBEsol repeated the main sites as single points on r²SCAN's structures, at 370 and 370 eV. The structures were scaled by 1.004 for PBEsol, which brings the pure host to that functional's own volume. HSE06 began from r²SCAN's spin, at the one k-point (¼, ¼, ¼) and with a coarser grid for the orbitals, and its energies add r²SCAN's change from those to its own mesh and grid. There is no spin–orbit coupling, and no vibration or temperature. Neighbours are listed out to 2.99 Å, or to 1.22 times the nearest one's distance if that is more. The clean fault's and the perfect crystal's values are from smaller cells, with their own meshes and cutoffs. VASP's warning BRMIX is harmless where it comes from starting a charged cell with neutral atoms' densities.", "known_errors": "No segregation energy has been checked against a measurement. Wider or longer cells moved ten guests' energies by 0.003 eV (3%) on average, and at most by 0.019. A search with about three times the starts, and harder shakes, changed one of 32 cases drawn at random by over 0.01 eV: an interstitial H, by 0.08. None of those guests had a lone pair. Any checks and tests that are quoted were made in another program, our DFT code, on like cells. On 33 cases in semiconductors, the two programs' segregation energies differed on average by 0.005 eV (2%) in r²SCAN and 0.004 (2%) in HSE06, and at most by 0.04 of 1.5 eV.", "segregation_energy_on_the_lowest_site_found_in_or_beside_the_fault_eV": {"r2SCAN": 0.057, "HSE06": 0.044, "PBEsol": 0.05}, "agreement": "The methods agree on the sign. They span 0.013, or 26% of their mean size.", "sites": [{"height_ang": 0.0, "segregation_energy_eV": {"r2SCAN": 0.09}, "r2SCAN": {"neighbours_ang": "2 Ge at 2.397, 4 Ge at 2.456", "bader_charge_e": 0.1, "gap_on_a_mesh_that_misses_the_band_edges_eV": 0.6}}, {"height_ang": -0.01, "segregation_energy_eV": {"r2SCAN": 0.301}, "r2SCAN": {"neighbours_ang": "3 Ge at 2.635, 3 Ge at 2.643, 3 Ge at 3.134, 3 Ge at 3.146", "bader_charge_e": 0.3, "gap_on_a_mesh_that_misses_the_band_edges_eV": 0.3}}, {"height_ang": 1.67, "segregation_energy_eV": {"r2SCAN": 0.057, "HSE06": 0.044, "PBEsol": 0.05}, "r2SCAN": {"neighbours_ang": "5 Ge at 2.446, 1 Ge at 2.449", "bader_charge_e": 0.1, "gap_on_a_mesh_that_misses_the_band_edges_eV": 0.59}}, {"height_ang": -2.91, "segregation_energy_eV": {"r2SCAN": 0.135}, "r2SCAN": {"neighbours_ang": "2 Ge at 2.505, 1 Ge at 2.514, 1 Ge at 2.566, 2 Ge at 2.811, 1 Ge at 2.827, 1 Ge at 2.896, 2 Ge at 2.913", "bader_charge_e": 0.3, "gap_on_a_mesh_that_misses_the_band_edges_eV": 0.56}}, {"height_ang": -3.3, "segregation_energy_eV": {"r2SCAN": 0.078}, "r2SCAN": {"neighbours_ang": "4 Ge at 2.448, 2 Ge at 2.459", "bader_charge_e": 0.1, "gap_on_a_mesh_that_misses_the_band_edges_eV": 0.65}}, {"height_ang": 3.64, "segregation_energy_eV": {"r2SCAN": 0.134}, "r2SCAN": {"neighbours_ang": "1 Ge at 2.493, 2 Ge at 2.511, 1 Ge at 2.577, 2 Ge at 2.790, 1 Ge at 2.847, 1 Ge at 2.877, 2 Ge at 2.934", "bader_charge_e": 0.3, "gap_on_a_mesh_that_misses_the_band_edges_eV": 0.57}}, {"height_ang": 4.91, "segregation_energy_eV": {"r2SCAN": 0.065}, "r2SCAN": {"neighbours_ang": "3 Ge at 2.444, 3 Ge at 2.449", "bader_charge_e": 0.1, "gap_on_a_mesh_that_misses_the_band_edges_eV": 0.62}}, {"height_ang": 11.55, "role": "the reference", "stands_at_eV": 0.0, "r2SCAN": {"neighbours_ang": "1 Ge at 2.442, 5 Ge at 2.448", "bader_charge_e": 0.1, "gap_on_a_mesh_that_misses_the_band_edges_eV": 0.64}}, {"height_ang": 13.17, "segregation_energy_eV": {"r2SCAN": 0.264}, "r2SCAN": {"neighbours_ang": "3 Ge at 2.630, 3 Ge at 2.645, 3 Ge at 3.128, 3 Ge at 3.152", "bader_charge_e": 0.3, "gap_on_a_mesh_that_misses_the_band_edges_eV": 0.37}}, {"height_ang": -13.19, "segregation_energy_eV": {"r2SCAN": 0.072}, "r2SCAN": {"neighbours_ang": "2 Ge at 2.409, 4 Ge at 2.452", "bader_charge_e": 0.1, "gap_on_a_mesh_that_misses_the_band_edges_eV": 0.66}}], "clean_fault_r2SCAN": {"energy_mJ_per_m2": -93.2, "expansion_along_the_normal_ang": -0.052, "volume_for_each_site_ang3": 22.84}, "perfect_crystal_r2SCAN": {"space_group": "P6_3/mmc (194)", "unstrained_cell_to_which_the_indices_refer": {"a_ang": 4.0, "b_ang": 4.0, "c_ang": 6.608, "alpha": 90.0, "beta": 90.0, "gamma": 120.0}, "bulk_modulus_at_fixed_shape_and_sites_GPa": 74, "unstrained_gap_on_its_own_denser_mesh_eV": 0.1}, "structures_r2SCAN": {"about": "The atoms are those nearest the guest, in Å from it, with z along the fault's normal.", "cell_ang": [[11.999, -6.927, 0.0], [0.0, 13.855, 0.0], [0.0, 0.0, 26.379]], "at_a_height_of_1.67_ang": ["Cu 0.000 0.000 0.000", "Ge -2.080 -1.201 -0.455", "Ge -2.084 1.207 0.426", "Ge 2.087 1.203 0.426", "Ge 0.003 -2.409 0.426", "Ge 0.001 2.406 -0.454", "Ge 2.084 -1.204 -0.454", "Ge 0.002 0.001 3.674", "Ge -2.011 1.163 2.880", "Ge 0.002 -2.324 2.879", "Ge 2.014 1.162 2.879", "Ge -2.010 -1.161 -2.930", "Ge 0.002 2.324 -2.929", "Ge 2.014 -1.161 -2.929", "Ge -1.996 1.156 -3.740", "Ge 0.003 -2.307 -3.740", "Ge 2.002 1.155 -3.740"], "at_the_reference": ["Cu 0.000 0.000 0.000", "Ge 2.081 1.201 0.434", "Ge -2.085 1.204 0.434", "Ge 0.000 -2.408 0.434", "Ge -2.083 -1.202 -0.455", "Ge -0.005 2.405 -0.454", "Ge 2.081 -1.207 -0.454", "Ge 2.009 1.160 2.904", "Ge -2.015 1.160 2.903", "Ge -0.003 -2.324 2.903", "Ge -0.003 2.322 -2.923", "Ge 2.009 -1.163 -2.923", "Ge -2.014 -1.162 -2.924", "Ge 1.995 -1.156 3.717", "Ge -0.004 2.307 3.717", "Ge -2.003 -1.156 3.717", "Ge 1.997 1.154 -3.737", "Ge -2.001 1.154 -3.738", "Ge -0.001 -2.309 -3.738"]}, "run_times": ["r²SCAN relaxation of the perfect crystal, in VASP (4 atoms): 275 s on 16 vCPUs (AMD EPYC).", "r²SCAN relaxation of a fault, with single points of it and of the perfect crystal, in VASP (16 atoms): 257 s on 32 vCPUs (AMD EPYC).", "a search of a guest's sites and forms on the learned potential PET-MAD (192 atoms): 240 s on 16 vCPUs (AMD EPYC).", "r²SCAN runs of the wide cell without a guest, in VASP, 2 runs (192 atoms): 698 to 2,757 s each on 32 vCPUs (AMD EPYC).", "r²SCAN relaxation and single point of a guest at one site, in VASP, 16 runs (193 atoms): 1,757 to 8,654 s each on 32 vCPUs (AMD EPYC, Intel Xeon).", "HSE06 single points on r²SCAN's structures, in VASP, 2 runs (193 atoms): 2,314 to 2,557 s each on 32 vCPUs (AMD EPYC).", "PBEsol search for the perfect crystal's volume, in VASP (4 atoms): 21 s on 16 vCPUs (AMD EPYC).", "PBEsol single points on r²SCAN's structures, in VASP, 2 runs (193 atoms): 1,575 to 1,944 s each on 32 vCPUs (AMD EPYC)."]}